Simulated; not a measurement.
{"series": "Diffusion of Cu in place of Ru, with one Ru vacancy, along grain boundaries of RuAl (CsCl type)", "what_changes": "the boundary", "about": "These values are gathered from the members' own records, and the series may have further members that aren't given here. A pair of members is compared in the methods that have both. The methods disagree on it if two put it in opposite orders, each by more than any stated margin, and it's otherwise too close to tell if one is within that margin. Signs are counted likewise. A percentage is null where the mean size is within the margin. Agreement between methods doesn't show that they're right.", "quantities": [{"quantity": "migration barrier in the easiest direction, in eV", "methods_and_checks": ["r²SCAN forms and saddles in the DFT code, from a learned potential's search, with the other methods as single points on those structures, scaled to their own lattices. They're at 0 K, with one defect in a small periodic cell. Each migration barrier counts from the lowest state in its own cell, so a boundary that binds the mover can have a higher one than the crystal and still carry more. A migration barrier leaves out the cost of forming the defect. Antisites weren't sought beside a guest, while one of the host's own defects stands for any small group that was found with that atom less or more. Too few measurements could be compared to pass or fail our migration barriers in conducting compounds. The mean error of r²SCAN was 1.56 eV for 3 loosely measured activation energies of guests in films of TiN (205% of their size, with all of ours too high). Such measurements disagree widely, and a film may have open gaps between its grains."], "members": [{"member": "Σ3 (112)[1-10] symmetric tilt boundary", "note": "For Cu in place of Ru, with one Ru vacancy, at the boundary: in this narrow cell it can travel through its periodic image, by a closed row of displaced atoms or by leaving a part of itself behind, which is no lone defect's route. Such forms, and the hops whose proposed paths do so, were set aside. ", "r²SCAN": 2.36, "PBEsol": 2.4, "RPBE": 2.19}, {"member": "Σ5 (210)[001] symmetric tilt boundary", "r²SCAN": 2.37, "PBEsol": 2.42, "RPBE": 2.18}, {"member": "Σ5 (310)[001] symmetric tilt boundary", "note": "For Cu in place of Ru, with one Ru vacancy, at the boundary: in this narrow cell it can travel through its periodic image, by a closed row of displaced atoms or by leaving a part of itself behind, which is no lone defect's route. Such forms, and the hops whose proposed paths do so, were set aside. ", "r²SCAN": 2.39, "PBEsol": 2.59, "RPBE": 2.31}, {"member": "Σ7 (321)[-111] symmetric tilt boundary", "r²SCAN": 2.98, "PBEsol": 2.99, "RPBE": 2.6}, {"member": "Σ3 (111)[1-10] symmetric tilt boundary", "r²SCAN": 2.5, "PBEsol": 2.38, "RPBE": 2.27}, {"member": "Σ9 (221)[1-10] symmetric tilt boundary", "r²SCAN": 1.77, "PBEsol": 1.89, "RPBE": 1.7}], "agreement": {"margin": 0.05, "all methods": {"on_each_member's_sign": {"agree": 6, "disagree": 0}, "on_each_pair's_order": {"agree": 9, "disagree": 1, "too_close_to_tell": 5}}, "PBEsol against r²SCAN": {"on_each_member's_sign": {"agree": 6, "disagree": 0}, "on_each_pair's_order": {"agree": 9, "disagree": 1, "too_close_to_tell": 5}, "mean_difference": 0.05, "mean_absolute_difference_as_percent_of_the_mean_size": 3.8, "mean_absolute_difference_in_changes_between_members_as_percent_of_their_mean_size": 29.9}, "RPBE against r²SCAN": {"on_each_member's_sign": {"agree": 6, "disagree": 0}, "on_each_pair's_order": {"agree": 11, "disagree": 0, "too_close_to_tell": 4}, "mean_difference": -0.187, "mean_absolute_difference_as_percent_of_the_mean_size": 7.8, "mean_absolute_difference_in_changes_between_members_as_percent_of_their_mean_size": 31.1}}}, {"quantity": "segregation energy of the lowest state, in eV (negative where it's bound)", "methods_and_checks": ["r²SCAN forms and saddles in the DFT code, from a learned potential's search, with the other methods as single points on those structures, scaled to their own lattices. They're at 0 K, with one defect in a small periodic cell. Each migration barrier counts from the lowest state in its own cell, so a boundary that binds the mover can have a higher one than the crystal and still carry more. A migration barrier leaves out the cost of forming the defect. Antisites weren't sought beside a guest, while one of the host's own defects stands for any small group that was found with that atom less or more. Too few measurements could be compared to pass or fail our migration barriers in conducting compounds. The mean error of r²SCAN was 1.56 eV for 3 loosely measured activation energies of guests in films of TiN (205% of their size, with all of ours too high). Such measurements disagree widely, and a film may have open gaps between its grains. The perfect crystal's energy, from which a segregation energy counts, is corrected to a cell of 432 sites, by r²SCAN's change there, in every method. "], "members": [{"member": "Σ3 (112)[1-10] symmetric tilt boundary", "note": "For Cu in place of Ru, with one Ru vacancy, at the boundary: in this narrow cell it can travel through its periodic image, by a closed row of displaced atoms or by leaving a part of itself behind, which is no lone defect's route. Such forms, and the hops whose proposed paths do so, were set aside. ", "r²SCAN": -0.29, "PBEsol": -0.35, "RPBE": -0.33}, {"member": "Σ5 (210)[001] symmetric tilt boundary", "r²SCAN": -0.58, "PBEsol": -0.6, "RPBE": -0.54}, {"member": "Σ5 (310)[001] symmetric tilt boundary", "note": "For Cu in place of Ru, with one Ru vacancy, at the boundary: in this narrow cell it can travel through its periodic image, by a closed row of displaced atoms or by leaving a part of itself behind, which is no lone defect's route. Such forms, and the hops whose proposed paths do so, were set aside. ", "r²SCAN": -0.73, "PBEsol": -0.87, "RPBE": -0.84}, {"member": "Σ7 (321)[-111] symmetric tilt boundary", "r²SCAN": -1.42, "PBEsol": -1.47, "RPBE": -1.21}, {"member": "Σ3 (111)[1-10] symmetric tilt boundary"}, {"member": "Σ9 (221)[1-10] symmetric tilt boundary", "r²SCAN": -0.76, "RPBE": -0.75}]}, {"quantity": "migration barrier in the easiest direction less the perfect crystal's, in eV", "methods_and_checks": ["r²SCAN forms and saddles in the DFT code, from a learned potential's search, with the other methods as single points on those structures, scaled to their own lattices. They're at 0 K, with one defect in a small periodic cell. Each migration barrier counts from the lowest state in its own cell, so a boundary that binds the mover can have a higher one than the crystal and still carry more. A migration barrier leaves out the cost of forming the defect. Antisites weren't sought beside a guest, while one of the host's own defects stands for any small group that was found with that atom less or more. Too few measurements could be compared to pass or fail our migration barriers in conducting compounds. The mean error of r²SCAN was 1.56 eV for 3 loosely measured activation energies of guests in films of TiN (205% of their size, with all of ours too high). Such measurements disagree widely, and a film may have open gaps between its grains."], "members": [{"member": "Σ3 (112)[1-10] symmetric tilt boundary", "note": "For Cu in place of Ru, with one Ru vacancy, at the boundary: in this narrow cell it can travel through its periodic image, by a closed row of displaced atoms or by leaving a part of itself behind, which is no lone defect's route. Such forms, and the hops whose proposed paths do so, were set aside. ", "r²SCAN": 0.08, "PBEsol": 0.05, "RPBE": 0.08}, {"member": "Σ5 (210)[001] symmetric tilt boundary", "r²SCAN": 0.1, "PBEsol": 0.07, "RPBE": 0.06}, {"member": "Σ5 (310)[001] symmetric tilt boundary", "note": "For Cu in place of Ru, with one Ru vacancy, at the boundary: in this narrow cell it can travel through its periodic image, by a closed row of displaced atoms or by leaving a part of itself behind, which is no lone defect's route. Such forms, and the hops whose proposed paths do so, were set aside. ", "r²SCAN": 0.11, "PBEsol": 0.25, "RPBE": 0.2}, {"member": "Σ7 (321)[-111] symmetric tilt boundary", "r²SCAN": 0.71, "PBEsol": 0.64, "RPBE": 0.49}, {"member": "Σ3 (111)[1-10] symmetric tilt boundary", "r²SCAN": 0.23, "PBEsol": 0.04, "RPBE": 0.16}, {"member": "Σ9 (221)[1-10] symmetric tilt boundary", "r²SCAN": -0.5, "PBEsol": -0.45, "RPBE": -0.41}], "agreement": {"margin": 0.05, "all methods": {"on_each_member's_sign": {"agree": 4, "disagree": 0, "too_close_to_tell": 2}, "on_each_pair's_order": {"agree": 9, "disagree": 1, "too_close_to_tell": 5}}, "PBEsol against r²SCAN": {"on_each_member's_sign": {"agree": 4, "disagree": 0, "too_close_to_tell": 2}, "on_each_pair's_order": {"agree": 9, "disagree": 1, "too_close_to_tell": 5}, "mean_difference": -0.0217, "mean_absolute_difference_as_percent_of_the_mean_size": 29.5, "mean_absolute_difference_in_changes_between_members_as_percent_of_their_mean_size": 30.9}, "RPBE against r²SCAN": {"on_each_member's_sign": {"agree": 6, "disagree": 0}, "on_each_pair's_order": {"agree": 11, "disagree": 0, "too_close_to_tell": 4}, "mean_difference": -0.025, "mean_absolute_difference_as_percent_of_the_mean_size": 29.5, "mean_absolute_difference_in_changes_between_members_as_percent_of_their_mean_size": 31.8}}}, {"quantity": "activation energy of that mover's dilute flux in the easiest direction less the perfect crystal's, in eV (with the segregation energy counted)", "methods_and_checks": ["r²SCAN forms and saddles in the DFT code, from a learned potential's search, with the other methods as single points on those structures, scaled to their own lattices. They're at 0 K, with one defect in a small periodic cell. Each migration barrier counts from the lowest state in its own cell, so a boundary that binds the mover can have a higher one than the crystal and still carry more. A migration barrier leaves out the cost of forming the defect. Antisites weren't sought beside a guest, while one of the host's own defects stands for any small group that was found with that atom less or more. Too few measurements could be compared to pass or fail our migration barriers in conducting compounds. The mean error of r²SCAN was 1.56 eV for 3 loosely measured activation energies of guests in films of TiN (205% of their size, with all of ours too high). Such measurements disagree widely, and a film may have open gaps between its grains. The perfect crystal's energy, from which a segregation energy counts, is corrected to a cell of 432 sites, by r²SCAN's change there, in every method. "], "members": [{"member": "Σ3 (112)[1-10] symmetric tilt boundary", "note": "For Cu in place of Ru, with one Ru vacancy, at the boundary: in this narrow cell it can travel through its periodic image, by a closed row of displaced atoms or by leaving a part of itself behind, which is no lone defect's route. Such forms, and the hops whose proposed paths do so, were set aside. ", "r²SCAN": -0.21, "PBEsol": -0.3, "RPBE": -0.25}, {"member": "Σ5 (210)[001] symmetric tilt boundary", "r²SCAN": -0.48, "PBEsol": -0.53, "RPBE": -0.48}, {"member": "Σ5 (310)[001] symmetric tilt boundary", "note": "For Cu in place of Ru, with one Ru vacancy, at the boundary: in this narrow cell it can travel through its periodic image, by a closed row of displaced atoms or by leaving a part of itself behind, which is no lone defect's route. Such forms, and the hops whose proposed paths do so, were set aside. ", "r²SCAN": -0.61, "PBEsol": -0.62, "RPBE": -0.64}, {"member": "Σ7 (321)[-111] symmetric tilt boundary", "r²SCAN": -0.72, "PBEsol": -0.83, "RPBE": -0.72}, {"member": "Σ3 (111)[1-10] symmetric tilt boundary", "r²SCAN": -0.63, "PBEsol": -0.91, "RPBE": -0.65}, {"member": "Σ9 (221)[1-10] symmetric tilt boundary", "r²SCAN": -1.26, "PBEsol": -1.3, "RPBE": -1.16}], "agreement": {"margin": 0.05, "all methods": {"on_each_member's_sign": {"agree": 6, "disagree": 0}, "on_each_pair's_order": {"agree": 13, "disagree": 1, "too_close_to_tell": 1}}, "PBEsol against r²SCAN": {"on_each_member's_sign": {"agree": 6, "disagree": 0}, "on_each_pair's_order": {"agree": 13, "disagree": 1, "too_close_to_tell": 1}, "mean_difference": -0.0967, "mean_absolute_difference_as_percent_of_the_mean_size": 14.8, "mean_absolute_difference_in_changes_between_members_as_percent_of_their_mean_size": 26.7}, "RPBE against r²SCAN": {"on_each_member's_sign": {"agree": 6, "disagree": 0}, "on_each_pair's_order": {"agree": 14, "disagree": 0, "too_close_to_tell": 1}, "mean_difference": 0.00167, "mean_absolute_difference_as_percent_of_the_mean_size": 4.9, "mean_absolute_difference_in_changes_between_members_as_percent_of_their_mean_size": 13.5}}}]}